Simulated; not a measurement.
{"formula": "Sc3AuSi3", "space_group": "Pnma", "property": "Bader charges", "method": {"name": "r²SCAN, with Bader's analysis of the density", "program": "our DFT code", "known_error": "In our tests on over 100 crystals, our DFT code's and VASP's mean charges of an element differed by 0.01 e in the median, and by about 0.3 e at most, in perchlorates, where our DFT code's match a calculation with all the electrons."}, "notes": ["Sites are numbered by element in the order of the structure's list, and are given only where an element's atoms differ by 0.05 e or more.", "A Bader charge is not an oxidation state: in a salt it's usually smaller, and in an alloy it also counts how the atoms share the space.", "Our own script averages the atoms' charges, and gives any maximum of the density on a bond between two like atoms of a non-metal or metalloid to those atoms.", "Electrons between the atoms, as in an electride, count as an atom's unless the density has a maximum there.", "The values leave out spin–orbit coupling."], "values": {"mean_charges_e": {"Sc": 1.5, "Au": -1.49, "Si": -1.0}, "charges_of_unlike_sites_e": {"Sc1": 1.52, "Sc2": 1.46, "Sc3": 1.51, "Si1": -1.42, "Si2": -0.69, "Si3": -0.89}, "mean_basin_volumes_Å3": {"Sc": 11.7, "Au": 25.3, "Si": 21.1}}, "structure": {"cell": {"a": 11.773, "b": 4.043, "c": 10.397}, "sites": [["Sc", "4c", 0.0222, 0.25, 0.1264], ["Sc", "4c", 0.0983, 0.25, 0.4214], ["Sc", "4c", 0.3013, 0.25, 0.1605], ["Au", "4c", 0.1784, 0.25, 0.8856], ["Si", "4c", 0.04, 0.25, 0.6799], ["Si", "4c", 0.3276, 0.25, 0.5236], ["Si", "4c", 0.3483, 0.25, 0.7476]], "relaxed_in": "r²SCAN", "starting_structure": "a guess, made by putting other elements into another crystal's structure, and relaxing or resizing it with learned potentials"}, "ground_state": {"method": "r²SCAN", "program": "our DFT code", "energy_above_hull_meV_per_atom": 5, "magnetic_order": "none"}, "run_times": {"this_property": ["Our DFT code, r²SCAN single point with Bader charges (28 atoms, 192 k-points): 43 s on 16 vCPUs (Intel Xeon)."]}}